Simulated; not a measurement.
{"series": "4 layers of MoS₂, stacked as AbA BcB AbA BcB", "what_changes": "the vertical field", "about": "These values are gathered from the members' own records, and the series may have further members that aren't given here. A pair of members is compared in the methods that have both. The methods disagree on it if two put it in opposite orders, each by more than any stated margin, and it's otherwise too close to tell if one is within that margin. Signs are counted likewise. A percentage is null where the mean size is within the margin. Agreement between methods doesn't show that they're right.", "quantities": [{"quantity": "the gap in the stack, in eV", "methods_and_checks": ["Plane-wave PAW DFT in VASP, for free-standing layers with static nuclei, each in its method's own structure. Any values in HSE06 or the RPA are instead single points on the r²SCAN+rVV10 structures. Each layer's type of structure is assumed, and it may never have been made in that form. A stacking's letters are its planes' sites from the bottom, with capitals for the anions and a space between layers. A step is the electrostatic potential in the vacuum above less that below. The response to a field wasn't checked against measurements. The atoms are held."], "members": [{"member": "−2 V/nm", "r²SCAN+rVV10": 0.755, "rev-vdW-DF2": 0.804, "LDA": 0.726, "HSE06": 1.127}, {"member": "−1 V/nm", "r²SCAN+rVV10": 0.985, "rev-vdW-DF2": 0.931, "LDA": 0.817}, {"member": "−0.4 V/nm", "r²SCAN+rVV10": 1.093, "rev-vdW-DF2": 0.978, "LDA": 0.85}, {"member": "0 V/nm", "r²SCAN+rVV10": 1.121, "rev-vdW-DF2": 0.991, "LDA": 0.859, "HSE06": 1.532}, {"member": "+0.4 V/nm", "r²SCAN+rVV10": 1.06, "rev-vdW-DF2": 0.984, "LDA": 0.856}, {"member": "+1 V/nm", "r²SCAN+rVV10": 0.941, "rev-vdW-DF2": 0.936, "LDA": 0.826}, {"member": "+2 V/nm", "r²SCAN+rVV10": 0.704, "rev-vdW-DF2": 0.749, "LDA": 0.719, "HSE06": 1.081}], "agreement": {"margin": 0.003, "all methods": {"on_each_member's_sign": {"agree": 7, "disagree": 0}, "on_each_pair's_order": {"agree": 18, "disagree": 2, "too_close_to_tell": 1}}, "rev-vdW-DF2 against r²SCAN+rVV10": {"on_each_member's_sign": {"agree": 7, "disagree": 0}, "on_each_pair's_order": {"agree": 19, "disagree": 2}, "mean_difference": -0.0409, "mean_absolute_difference_as_percent_of_the_mean_size": 7.1, "mean_absolute_difference_in_changes_between_members_as_percent_of_their_mean_size": 45.4}, "LDA against r²SCAN+rVV10": {"on_each_member's_sign": {"agree": 7, "disagree": 0}, "on_each_pair's_order": {"agree": 18, "disagree": 2, "too_close_to_tell": 1}, "mean_difference": -0.144, "mean_absolute_difference_as_percent_of_the_mean_size": 15.6, "mean_absolute_difference_in_changes_between_members_as_percent_of_their_mean_size": 65.9}, "HSE06 against r²SCAN+rVV10": {"on_each_member's_sign": {"agree": 3, "disagree": 0}, "on_each_pair's_order": {"agree": 3, "disagree": 0}, "mean_difference": 0.387, "mean_absolute_difference_as_percent_of_the_mean_size": 45.0, "mean_absolute_difference_in_changes_between_members_as_percent_of_their_mean_size": 9.4}}}]}